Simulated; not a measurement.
{"material": "P6₃/mmc WSe₂(0001) on P-3m1 Ge₂Sb₂Te₅(0001)", "family": "junctions of semiconductors and insulators", "design": {"substrate": "Ge2Sb2Te5", "film": "WSe2", "fit": 1}, "method": "One abrupt interface between two stoichiometric slabs in vacuum, at 0 K, with the film strained to the substrate. Indices are on the axes of each space group's standard setting. Each crystal was relaxed beforehand in r²SCAN+rVV10 in VASP. The learned potential PET-MAD ranked its faces and endings, and with D3 chose the arrangement, and but for magnetic metals and some other magnets set the film's thinning and inner displacements and each slab's far face, which DFT holds as they are. r²SCAN+rVV10 in our DFT code (PAW, 480 eV, dipole correction) relaxed up to 6 Å on each side of the interface, and the same atoms of each slab alone, for up to three pairs of endings. The values are those of the pair with the highest work of separation less the cost of its two cuts, which is the potential's less what the bare slabs gain in DFT. Band edges are those of the unstrained bulk crystals in HSE06, plus any spin–orbit shift from r²SCAN in VASP, lined up by the atoms' potentials in each slab's middle, and followed to the interface along any field there.", "check_against_measurements": {"summary": "The valence offsets were compared with published measurements on 103 pairs, whatever face was measured, and the conduction offsets on 40, many of them derived from measured gaps. They were 0.91 and 0.93 eV off (root mean square). Half of the valence offsets were within 0.38 eV, but 19 missed by over 1 eV, and the worst by 3.9 eV. Sorted afterwards, those with a face that is said to be made neutral by a partly filled plane, or with a warning of a field, did no better than predicting no change, and those with a gap of over 6 eV were about 1.2 eV off. The work and the dipole are unchecked. About a fifth of the library was added after this comparison: most of its magnets, ordered alloys and semimetals, every crystal of over 24 atoms, and those with Pr, Nd or a noble gas.", "properties": {"valence offset": {"bar": "missed, with a mean error in a change of 0.92 eV, against a bar of 0.35 and 1.76 for predicting no change", "least_change_taken_as_resolved": "0.95 eV"}, "conduction offset": {"bar": "missed, with a mean error in a change of 0.70 eV, against a bar of 0.35 and 1.42 for predicting no change", "least_change_taken_as_resolved": "0.95 eV"}}}, "warnings": ["Spin–orbit coupling may close or invert Ge₂Sb₂Te₅'s gap, which these edges don't allow for, so they may be out by a few tenths of an eV.", "Ge₂Sb₂Te₅ is a small ordered cell, which stands for a crystal whose mixed atoms are usually disordered. Its gap and band edges may differ from a random one's by a few tenths of an eV.", "Nothing tests how far the two crystals would react in time, or whether this interface could be grown. Other faces, endings or oxygen contents can give very different values."], "substrate": {"formula": "Ge2Sb2Te5", "space_group": "P-3m1", "lattice_lengths_A": [4.243, 4.243, 17.33], "face": "(0001)", "cells_in_the_ending": 1, "outer_planes_before_relaxing": "Te, Sb at 1.7 Å", "on_the_relaxed_bare_face": "each element's outermost atom lies at a depth of 0.0 Å for Te, 1.7 Å for Sb and 5.4 Å for Ge", "hse06_gap_eV": 0.33, "r2scan_rvv10_gap_without_spin_orbit_coupling_eV": 0.37, "spin_orbit_coupling_included": true, "bare_ionisation_energy_eV": 4.68, "bare_electron_affinity_eV": 4.35}, "film": {"formula": "WSe2", "space_group": "P6_3/mmc", "lattice_lengths_A": [3.299, 3.299, 13.083], "face": "(0001)", "cells_in_the_ending": 1, "outer_planes_before_relaxing": "Se, W at 1.7 Å", "on_the_relaxed_bare_face": "each element's outermost atom lies at a depth of 0.0 Å for Se and 1.7 Å for W", "note": "The lattice lengths are the unstrained crystal's, and the bare levels the strained film's.", "hse06_gap_eV": 1.42, "r2scan_rvv10_gap_without_spin_orbit_coupling_eV": 1.12, "spin_orbit_coupling_included": true, "bare_ionisation_energy_eV": 4.98, "bare_electron_affinity_eV": 3.56}, "fit": "7 cells of WSe₂(0001) on 4 of Ge₂Sb₂Te₅(0001), with [1-540] along [11-20], in 62.4 Å² and 156 atoms; the film is strained by −2.8% and −2.8% in the plane and +1.8% along its normal", "values": {"valence_offset_eV": -0.3, "conduction_offset_eV": 0.78, "work_of_separation_J_per_m2": 0.29, "shortest_distance_across_A": 3.66, "interface_dipole_eV": -0.01, "alignment": "straddling (type I), with the lower conduction edge in Ge₂Sb₂Te₅ and the higher valence edge in Ge₂Sb₂Te₅"}, "standard_errors": {}, "definitions": {"valence_offset_eV": "The film's valence edge less the substrate's.", "conduction_offset_eV": "The film's conduction edge less the substrate's.", "work_of_separation_J_per_m2": "The energy to part the interface into two relaxed slabs, with the film still strained.", "shortest_distance_across_A": "The shortest distance between an atom of the substrate and one of the film.", "interface_dipole_eV": "How far joining raises the film's levels against the substrate's, from where a common vacuum level puts them."}, "search": ["the learned potential PET-MAD, with D3's dispersion, relaxed 32 placings, and has a work of separation of 0.31 J/m² for this one", "Ge₂Sb₂Te₅ ends, before relaxing and in one cell of its face, in Te, Sb at 1.7 Å", "WSe₂ ends, before relaxing and in one cell of its face, in Se, W at 1.7 Å"], "other_endings": [], "bonding": "shortest distance across 3.66 Å (Se–Te, the film's atom first); contacts within 1.17 times their covalent radii and 0.7 Å of both atoms' shortest: none", "structure": {"cell_A": [[8.487, 0.0, 0.0], [-4.243, 7.35, 0.0], [0.0, 0.0, 71.68]], "symbols": "Te Sb Te Ge Te Ge Te Sb Te Te Sb Te Ge Te Ge Te Sb Te Te Sb Te Ge Te Ge Te Sb Te Te Sb Te Ge Te Ge Te Sb Te Te Sb Te Ge Te Ge Te Sb Te Te Sb Te Ge Te Ge Te Sb Te Te Sb Te Ge Te Ge Te Sb Te Te Sb Te Ge Te Ge Te Sb Te Se W Se Se W Se Se W Se Se W Se Se W Se Se W Se Se W Se Se W Se Se W Se Se W Se Se W Se Se W Se Se W Se Se W Se Se W Se Se W Se Se W Se Se W Se Se W Se Se W Se Se W Se Se W Se Se W Se Se W Se Se W Se Se W Se Se W Se Se W Se", "substrate_atoms": 72, "positions_from_the_learned_potential_A": [[2.12, 1.23, 6.56], [0.01, 0.0, 8.26], [0.0, 2.45, 10.28], [2.12, 1.22, 11.94], [0.0, 0.0, 13.66], [0.0, 2.45, 15.38], [2.12, 1.22, 17.04], [0.0, 0.0, 19.06], [0.0, 2.45, 20.77], [2.12, 1.22, 23.88], [0.0, 0.0, 25.58], [0.0, 2.45, 27.61], [2.12, 1.22, 29.27], [0.0, 0.0, 30.99], [0.0, 2.45, 32.71], [2.11, 1.23, 34.37], [4.24, 7.35, 36.39], [0.02, 2.47, 38.07], [0.0, 4.9, 6.56], [-2.12, 3.68, 8.26], [-2.12, 6.13, 10.28], [0.0, 4.9, 11.94], [-2.12, 3.67, 13.66], [-2.12, 6.12, 15.38], [0.0, 4.9, 17.04], [-2.12, 3.67, 19.06], [-2.12, 6.12, 20.77], [0.0, 4.9, 23.88], [-2.12, 3.67, 25.58], [-2.12, 6.12, 27.61], [0.0, 4.9, 29.27], [-2.12, 3.67, 30.99], [-2.12, 6.12, 32.71], [-0.0, 4.9, 34.36], [6.36, 3.67, 36.37], [-2.12, 6.1, 38.07], [6.37, 1.23, 6.56], [4.25, 0.0, 8.26], [4.25, 2.45, 10.28], [6.36, 1.22, 11.94], [4.24, 0.0, 13.66], [4.24, 2.45, 15.38], [6.36, 1.22, 17.04], [4.24, 0.0, 19.06], [4.24, 2.45, 20.77], [6.36, 1.22, 23.88], [4.24, 0.0, 25.58], [4.24, 2.45, 27.61], [6.36, 1.22, 29.27], [4.24, 0.0, 30.99], [4.24, 2.45, 32.71], [6.36, 1.22, 34.37], [-0.0, 7.35, 36.37], [4.24, 2.46, 38.08], [4.25, 4.9, 6.56], [2.13, 3.68, 8.26], [2.12, 6.13, 10.28], [4.24, 4.9, 11.94], [2.12, 3.67, 13.66], [2.12, 6.12, 15.38], [4.24, 4.9, 17.04], [2.12, 3.67, 19.06], [2.12, 6.12, 20.77], [4.24, 4.9, 23.88], [2.12, 3.67, 25.58], [2.12, 6.12, 27.61], [4.24, 4.9, 29.27], [2.12, 3.67, 30.99], [2.12, 6.12, 32.71], [4.25, 4.91, 34.36], [2.12, 3.68, 36.38], [2.09, 6.14, 38.08], [4.94, 5.51, 65.12], [5.54, 3.76, 63.42], [4.93, 5.5, 61.73], [5.54, 3.77, 58.39], [4.93, 5.52, 56.7], [5.54, 3.77, 55.0], [4.93, 5.52, 51.74], [5.53, 3.77, 50.04], [4.93, 5.52, 48.34], [5.54, 3.76, 45.02], [4.94, 5.51, 43.33], [5.54, 3.77, 41.62], [6.76, 0.26, 65.12], [3.11, 5.86, 63.42], [6.75, 0.26, 61.73], [3.11, 5.87, 58.39], [6.75, 0.27, 56.7], [3.11, 5.87, 55.0], [6.75, 0.27, 51.74], [3.11, 5.87, 50.04], [6.75, 0.27, 48.34], [3.12, 5.86, 45.02], [6.75, 0.26, 43.32], [3.13, 5.86, 41.63], [1.91, 4.46, 65.12], [2.51, 2.71, 63.42], [1.9, 4.46, 61.73], [2.51, 2.72, 58.39], [1.9, 4.47, 56.7], [2.51, 2.72, 55.0], [1.9, 4.47, 51.74], [2.5, 2.72, 50.04], [1.9, 4.47, 48.34], [2.51, 2.72, 45.02], [1.9, 4.46, 43.32], [2.51, 2.71, 41.62], [4.33, 2.36, 65.12], [4.93, 0.61, 63.42], [4.33, 2.36, 61.73], [4.93, 0.62, 58.39], [4.32, 2.37, 56.7], [4.93, 0.62, 55.0], [4.32, 2.37, 51.74], [4.93, 0.62, 50.04], [4.32, 2.37, 48.34], [4.93, 0.62, 45.02], [4.33, 2.36, 43.32], [4.94, 0.61, 41.62], [-0.52, 6.56, 65.12], [0.08, 4.81, 63.42], [-0.52, 6.55, 61.73], [0.08, 4.82, 58.39], [-0.53, 6.57, 56.7], [0.08, 4.82, 55.0], [-0.53, 6.57, 51.74], [0.08, 4.82, 50.04], [-0.53, 6.57, 48.34], [0.08, 4.81, 45.02], [-0.52, 6.56, 43.32], [0.09, 4.81, 41.62], [-1.13, 3.41, 65.12], [-0.52, 1.66, 63.42], [-1.13, 3.41, 61.73], [-0.52, 1.67, 58.39], [-1.13, 3.42, 56.7], [-0.53, 1.67, 55.0], [-1.13, 3.42, 51.74], [-0.53, 1.67, 50.04], [-1.13, 3.42, 48.34], [-0.53, 1.66, 45.02], [-1.13, 3.42, 43.32], [-0.53, 1.66, 41.63], [1.3, 1.31, 65.12], [-2.34, 6.91, 63.42], [1.3, 1.31, 61.73], [-2.34, 6.92, 58.39], [1.29, 1.32, 56.7], [-2.34, 6.92, 55.0], [1.29, 1.32, 51.74], [-2.35, 6.92, 50.04], [1.29, 1.32, 48.34], [-2.34, 6.92, 45.02], [1.3, 1.32, 43.33], [-2.34, 6.92, 41.63]], "relaxed_positions_A": [[2.12, 1.23, 6.56], [0.01, 0.0, 8.26], [0.0, 2.45, 10.28], [2.12, 1.22, 11.94], [0.0, 0.0, 13.66], [0.0, 2.45, 15.38], [2.12, 1.22, 17.04], [0.0, 0.0, 19.06], [0.0, 2.45, 20.77], [2.12, 1.22, 23.88], [0.0, 0.0, 25.58], [0.0, 2.45, 27.61], [2.12, 1.22, 29.27], [0.0, 0.0, 30.99], [0.0, 2.45, 32.71], [2.13, 1.22, 34.38], [4.22, 7.36, 36.39], [0.04, 2.45, 38.09], [0.0, 4.9, 6.56], [-2.12, 3.68, 8.26], [-2.12, 6.13, 10.28], [0.0, 4.9, 11.94], [-2.12, 3.67, 13.66], [-2.12, 6.12, 15.38], [0.0, 4.9, 17.04], [-2.12, 3.67, 19.06], [-2.12, 6.12, 20.77], [0.0, 4.9, 23.88], [-2.12, 3.67, 25.58], [-2.12, 6.12, 27.61], [0.0, 4.9, 29.27], [-2.12, 3.67, 30.99], [-2.12, 6.12, 32.71], [0.02, 4.89, 34.38], [6.35, 3.68, 36.38], [-2.1, 6.09, 38.08], [6.37, 1.23, 6.56], [4.25, 0.0, 8.26], [4.25, 2.45, 10.28], [6.36, 1.22, 11.94], [4.24, 0.0, 13.66], [4.24, 2.45, 15.38], [6.36, 1.22, 17.04], [4.24, 0.0, 19.06], [4.24, 2.45, 20.77], [6.36, 1.22, 23.88], [4.24, 0.0, 25.58], [4.24, 2.45, 27.61], [6.36, 1.22, 29.27], [4.24, 0.0, 30.99], [4.24, 2.45, 32.71], [6.38, 1.21, 34.38], [-0.02, 7.36, 36.39], [4.27, 2.44, 38.1], [4.25, 4.9, 6.56], [2.13, 3.68, 8.26], [2.12, 6.13, 10.28], [4.24, 4.9, 11.94], [2.12, 3.67, 13.66], [2.12, 6.12, 15.38], [4.24, 4.9, 17.04], [2.12, 3.67, 19.06], [2.12, 6.12, 20.77], [4.24, 4.9, 23.88], [2.12, 3.67, 25.58], [2.12, 6.12, 27.61], [4.24, 4.9, 29.27], [2.12, 3.67, 30.99], [2.12, 6.12, 32.71], [4.27, 4.89, 34.38], [2.11, 3.68, 36.38], [2.12, 6.12, 38.09], [4.94, 5.51, 65.11], [5.54, 3.76, 63.4], [4.93, 5.51, 61.71], [5.54, 3.77, 58.38], [4.93, 5.52, 56.68], [5.54, 3.77, 54.98], [4.93, 5.52, 51.72], [5.54, 3.77, 50.02], [4.93, 5.52, 48.32], [5.54, 3.76, 45.03], [4.94, 5.51, 43.34], [5.54, 3.77, 41.63], [6.76, 0.26, 65.11], [3.12, 5.86, 63.4], [6.75, 0.26, 61.71], [3.11, 5.87, 58.38], [6.75, 0.27, 56.68], [3.11, 5.87, 54.98], [6.75, 0.27, 51.72], [3.11, 5.87, 50.02], [6.75, 0.27, 48.32], [3.12, 5.86, 45.03], [6.75, 0.26, 43.34], [3.12, 5.86, 41.64], [1.91, 4.46, 65.11], [2.51, 2.71, 63.4], [1.9, 4.46, 61.71], [2.51, 2.72, 58.38], [1.9, 4.47, 56.68], [2.51, 2.72, 54.98], [1.9, 4.47, 51.72], [2.51, 2.72, 50.02], [1.9, 4.47, 48.32], [2.51, 2.72, 45.03], [1.9, 4.46, 43.33], [2.51, 2.71, 41.63], [4.33, 2.36, 65.11], [4.93, 0.61, 63.4], [4.33, 2.36, 61.71], [4.93, 0.62, 58.38], [4.33, 2.37, 56.68], [4.93, 0.62, 54.98], [4.32, 2.37, 51.72], [4.93, 0.62, 50.02], [4.32, 2.37, 48.32], [4.93, 0.62, 45.03], [4.33, 2.37, 43.32], [4.94, 0.61, 41.62], [-0.52, 6.56, 65.11], [0.08, 4.81, 63.4], [-0.52, 6.56, 61.71], [0.08, 4.82, 58.38], [-0.52, 6.57, 56.68], [0.08, 4.82, 54.98], [-0.52, 6.57, 51.72], [0.08, 4.82, 50.02], [-0.53, 6.57, 48.32], [0.09, 4.81, 45.03], [-0.52, 6.56, 43.33], [0.09, 4.81, 41.62], [-1.12, 3.41, 65.11], [-0.52, 1.66, 63.4], [-1.13, 3.41, 61.71], [-0.52, 1.67, 58.38], [-1.13, 3.42, 56.68], [-0.52, 1.67, 54.98], [-1.13, 3.42, 51.72], [-0.53, 1.67, 50.02], [-1.13, 3.42, 48.32], [-0.52, 1.67, 45.03], [-1.13, 3.42, 43.33], [-0.52, 1.66, 41.64], [1.3, 1.31, 65.11], [-2.34, 6.91, 63.4], [1.3, 1.31, 61.71], [-2.34, 6.92, 58.38], [1.29, 1.32, 56.68], [-2.34, 6.92, 54.98], [1.29, 1.32, 51.72], [-2.34, 6.92, 50.02], [1.29, 1.32, 48.32], [-2.34, 6.92, 45.04], [1.3, 1.32, 43.34], [-2.34, 6.92, 41.64]], "largest_force_eV_per_A": 0.022}, "run_times": ["structure search with the learned potential PET-MAD and D3 (156 atoms): 161 s on 16 vCPUs (AMD EPYC).", "r²SCAN+rVV10 potentials and edges of a bulk crystal in our DFT code, 2 runs (6 to 9 atoms): 6 to 9 s each on 16 vCPUs (AMD EPYC).", "HSE06 band edges of a bulk crystal in our DFT code, 2 runs (6 to 9 atoms): 15 to 17 s each on 16 vCPUs (AMD EPYC).", "r²SCAN+rVV10 relaxation of a slab in our DFT code, 3 runs (72 to 156 atoms): 98 to 428 s each on 16 vCPUs (AMD EPYC, Intel Xeon).", "r²SCAN+rVV10 single point of a slab in our DFT code (156 atoms): 491 s on 60 vCPUs (AMD EPYC).", "r²SCAN+rVV10 single point of a slab in our DFT code, 2 runs (72 to 84 atoms): 118 to 128 s each on 16 vCPUs (AMD EPYC)."]}